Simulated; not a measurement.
{"series": "Paramagnetic pairs with a vacancy of O in θ-Al₂O₃, at the charge -1", "what_changes": "its partner (a small v is a vacancy)", "about": "These values are gathered from the members' own records, and the series may have further members that aren't given here. A pair of members is compared in the methods that have both. The methods disagree on it if two put it in opposite orders, each by more than any stated margin, and it's otherwise too close to tell if one is within that margin. Signs are counted likewise. A percentage is null where the mean size is within the margin. Agreement between methods doesn't show that they're right.", "quantities": [{"quantity": "the principal hyperfine coupling of ²⁷Al, for the shell and along the axis where it's largest in HSE06, in MHz", "methods_and_checks": ["These are calculated by DFT in VASP, in HSE06, a dielectric-dependent PBE0, r²SCAN and PBEsol, all at HSE06's static structure, with no spin–orbit coupling. Even in the hybrids, a small isotropic part can be off by tens of per cent or more for that reason, as each record's tests on radicals show. Each cell has one k-point. For the same spin density a coupling goes as 1/S. Against measured couplings, HSE06's median error in size was 7% for nuclei other than transition-metal guests' own, which passed our check, and 39% for those, which missed it: d³ and d⁵ ions were too small, and the d⁷ and d⁸ ions of Co, Ni and Cu too large."], "members": [{"member": "Ga_Al, S = 1/2", "note": "on site 1 of Al's 2 kinds (4 O at a mean 1.77 Å in the crystal) and site 3 of O's 3 kinds (3 Al at a mean 1.79 Å in the crystal)", "HSE06": 699.0, "DD-PBE0": 704.0, "r²SCAN": 699.0, "PBEsol": 657.0}, {"member": "v_O, S = 1/2", "note": "on site 1 of O's 3 kinds (3 Al at a mean 1.83 Å in the crystal) and site 3 of O's 3 kinds (3 Al at a mean 1.79 Å in the crystal)", "HSE06": 801.0, "DD-PBE0": 819.0, "r²SCAN": 766.0, "PBEsol": 669.0}], "agreement": {"margin": 1.0, "all methods": {"on_each_member's_sign": {"agree": 2, "disagree": 0}, "on_each_pair's_order": {"agree": 1, "disagree": 0}}, "DD-PBE0 against HSE06": {"on_each_member's_sign": {"agree": 2, "disagree": 0}, "on_each_pair's_order": {"agree": 1, "disagree": 0}, "mean_difference": 11.5, "mean_absolute_difference_as_percent_of_the_mean_size": 1.5, "mean_absolute_difference_in_changes_between_members_as_percent_of_their_mean_size": 12.7}, "r²SCAN against HSE06": {"on_each_member's_sign": {"agree": 2, "disagree": 0}, "on_each_pair's_order": {"agree": 1, "disagree": 0}, "mean_difference": -17.5, "mean_absolute_difference_as_percent_of_the_mean_size": 2.3, "mean_absolute_difference_in_changes_between_members_as_percent_of_their_mean_size": 34.3}, "PBEsol against HSE06": {"on_each_member's_sign": {"agree": 2, "disagree": 0}, "on_each_pair's_order": {"agree": 1, "disagree": 0}, "mean_difference": -87.0, "mean_absolute_difference_as_percent_of_the_mean_size": 11.6, "mean_absolute_difference_in_changes_between_members_as_percent_of_their_mean_size": 88.2}}}, {"quantity": "the principal hyperfine coupling of ¹⁷O, for the shell and along the axis where it's largest in HSE06, in MHz", "methods_and_checks": ["These are calculated by DFT in VASP, in HSE06, a dielectric-dependent PBE0, r²SCAN and PBEsol, all at HSE06's static structure, with no spin–orbit coupling. Even in the hybrids, a small isotropic part can be off by tens of per cent or more for that reason, as each record's tests on radicals show. Each cell has one k-point. For the same spin density a coupling goes as 1/S. Against measured couplings, HSE06's median error in size was 7% for nuclei other than transition-metal guests' own, which passed our check, and 39% for those, which missed it: d³ and d⁵ ions were too small, and the d⁷ and d⁸ ions of Co, Ni and Cu too large."], "members": [{"member": "Ga_Al, S = 1/2", "note": "on site 1 of Al's 2 kinds (4 O at a mean 1.77 Å in the crystal) and site 3 of O's 3 kinds (3 Al at a mean 1.79 Å in the crystal)", "HSE06": -79.6, "DD-PBE0": -80.2, "r²SCAN": -81.1, "PBEsol": -70.5}, {"member": "v_O, S = 1/2", "note": "on site 1 of O's 3 kinds (3 Al at a mean 1.83 Å in the crystal) and site 3 of O's 3 kinds (3 Al at a mean 1.79 Å in the crystal)", "HSE06": -49.5, "DD-PBE0": -49.7, "r²SCAN": -50.5, "PBEsol": -50.1}], "agreement": {"margin": 1.0, "all methods": {"on_each_member's_sign": {"agree": 2, "disagree": 0}, "on_each_pair's_order": {"agree": 1, "disagree": 0}}, "DD-PBE0 against HSE06": {"on_each_member's_sign": {"agree": 2, "disagree": 0}, "on_each_pair's_order": {"agree": 1, "disagree": 0}, "mean_difference": -0.4, "mean_absolute_difference_as_percent_of_the_mean_size": 0.6, "mean_absolute_difference_in_changes_between_members_as_percent_of_their_mean_size": 1.3}, "r²SCAN against HSE06": {"on_each_member's_sign": {"agree": 2, "disagree": 0}, "on_each_pair's_order": {"agree": 1, "disagree": 0}, "mean_difference": -1.25, "mean_absolute_difference_as_percent_of_the_mean_size": 1.9, "mean_absolute_difference_in_changes_between_members_as_percent_of_their_mean_size": 1.7}, "PBEsol against HSE06": {"on_each_member's_sign": {"agree": 2, "disagree": 0}, "on_each_pair's_order": {"agree": 1, "disagree": 0}, "mean_difference": 4.25, "mean_absolute_difference_as_percent_of_the_mean_size": 7.5, "mean_absolute_difference_in_changes_between_members_as_percent_of_their_mean_size": 32.2}}}]}